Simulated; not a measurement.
{"series": "Selective deposition: each precursor on a layer of pyrrole on bare W(110)", "what_changes": "the precursor", "about": "These values are gathered from the members' own records, and the series may have further members that aren't given here. A pair of members is compared in the methods that have both. The methods disagree on it if two put it in opposite orders, each by more than any stated margin, and it's otherwise too close to tell if one is within that margin. Signs are counted likewise. A percentage is null where the mean size is within the margin. Agreement between methods doesn't show that they're right.", "quantities": [{"quantity": "the whole precursor's adsorption energy on the full layer, in eV", "methods_and_checks": ["Plane-wave PAW DFT on slabs in the DFT code. Learned potentials proposed the structures, r²SCAN+rVV10 converged them, and any other method is a single point on those. Energies have no zero-point terms. Each member has the fastest of its searched reactions, by transition-state theory at 250 °C and 10 Pa, so the sort can change along the series. A product can fall back until its by-product leaves, or until a further step uses it up, which is assumed to take a second. An H atom that splits off an arriving molecule on a metal is assumed not to return. The layer is one packing in a small periodic cell, on an ideal slab, and a missing molecule repeats in every cell. A real layer has a range of gaps, and boundaries and dirt, and can spread aside to make room. A co-reactant can also change it, as by hydrolysing a silane's remaining ligands. So these numbers don't say whether a real film grows. No barrier in a layer has been checked against a measurement. Forty cases on layers were searched again, from another seed and with twice the effort. In r²SCAN+rVV10, 76 bound states moved by 0.06 eV on average (5% of the binding), and three were lower by 0.2 to 0.9 eV. 126 reactions' tops moved by 0.15 eV (13% of their mean distance from the gas's level): 12 were lower by 0.2 to 1.3 eV, and 14 higher by 0.2 to 1.0. So the fastest rate at 250 °C moved over a hundredfold on 17 of 75 faces. Both searches share their potentials and their rules for sites, and can miss the same path. These are calculated steps on ideal slabs, and no forecast of whether or where a film grows, even where the methods agree. A rule that we built on such steps called 22 of 50 published cases of selective deposition rightly (44%), where always saying “no selectivity” gets 25."], "members": [{"member": "Hf(NMe₂)₄ [tetrakis(dimethylamido)hafnium]", "r²SCAN+rVV10": -1.12, "rev-vdW-DF2": -0.91, "optB88-vdW": -1.28}, {"member": "HfCl₄ [hafnium tetrachloride]", "r²SCAN+rVV10": -0.65, "rev-vdW-DF2": -0.55, "optB88-vdW": -0.76}, {"member": "HfCp(NMe₂)₃ [(cyclopentadienyl)tris(dimethylamido)hafnium]", "r²SCAN+rVV10": -1.06, "rev-vdW-DF2": -0.93, "optB88-vdW": -1.26}, {"member": "Mo(CO)₆ [hexacarbonylmolybdenum]", "r²SCAN+rVV10": -0.68, "rev-vdW-DF2": -0.55, "optB88-vdW": -0.8}]}, {"quantity": "the energy of the fastest reaction's top on the full layer, from the reactants, in eV", "methods_and_checks": ["Plane-wave PAW DFT on slabs in the DFT code. Learned potentials proposed the structures, r²SCAN+rVV10 converged them, and any other method is a single point on those. Energies have no zero-point terms. Each member has the fastest of its searched reactions, by transition-state theory at 250 °C and 10 Pa, so the sort can change along the series. A product can fall back until its by-product leaves, or until a further step uses it up, which is assumed to take a second. An H atom that splits off an arriving molecule on a metal is assumed not to return. The layer is one packing in a small periodic cell, on an ideal slab, and a missing molecule repeats in every cell. A real layer has a range of gaps, and boundaries and dirt, and can spread aside to make room. A co-reactant can also change it, as by hydrolysing a silane's remaining ligands. So these numbers don't say whether a real film grows. No barrier in a layer has been checked against a measurement. Forty cases on layers were searched again, from another seed and with twice the effort. In r²SCAN+rVV10, 76 bound states moved by 0.06 eV on average (5% of the binding), and three were lower by 0.2 to 0.9 eV. 126 reactions' tops moved by 0.15 eV (13% of their mean distance from the gas's level): 12 were lower by 0.2 to 1.3 eV, and 14 higher by 0.2 to 1.0. So the fastest rate at 250 °C moved over a hundredfold on 17 of 75 faces. Both searches share their potentials and their rules for sites, and can miss the same path. These are calculated steps on ideal slabs, and no forecast of whether or where a film grows, even where the methods agree. A rule that we built on such steps called 22 of 50 published cases of selective deposition rightly (44%), where always saying “no selectivity” gets 25."], "members": [{"member": "Hf(NMe₂)₄ [tetrakis(dimethylamido)hafnium]", "note": "[C₄H₃N]H* + Hf(NMe₂)₄ → [C₄H₃N]Hf(NMe₂)₃* + HNMe₂, where the inhibitor's group is in square brackets.", "r²SCAN+rVV10": 0.13, "rev-vdW-DF2": 0.38, "optB88-vdW": 0.31}, {"member": "HfCl₄ [hafnium tetrachloride]", "note": "[C₄H₃N]H* + HfCl₄ → [C₄H₃N]HfCl₃* + HCl, where the inhibitor's group is in square brackets.", "r²SCAN+rVV10": 0.36, "rev-vdW-DF2": 0.66, "optB88-vdW": 0.7}, {"member": "HfCp(NMe₂)₃ [(cyclopentadienyl)tris(dimethylamido)hafnium]", "note": "[C₄H₃N]H* + HfCp(NMe₂)₃ → [C₄H₃N]Hf(C₅H₅)(NMe₂)₂* + HNMe₂, where the inhibitor's group is in square brackets.", "r²SCAN+rVV10": 0.57, "rev-vdW-DF2": 0.64, "optB88-vdW": 0.23}, {"member": "Mo(CO)₆ [hexacarbonylmolybdenum]", "note": "Mo(CO)₆ → Mo(CO)₅* + CO*. Somewhere on its path inhibitors have moved across the face, with no barrier calculated for that.", "r²SCAN+rVV10": 1.04, "rev-vdW-DF2": 1.2, "optB88-vdW": 0.93}]}, {"quantity": "the whole precursor's adsorption energy on the layer with one molecule missing, in eV", "methods_and_checks": ["Plane-wave PAW DFT on slabs in the DFT code. Learned potentials proposed the structures, r²SCAN+rVV10 converged them, and any other method is a single point on those. Energies have no zero-point terms. Each member has the fastest of its searched reactions, by transition-state theory at 250 °C and 10 Pa, so the sort can change along the series. A product can fall back until its by-product leaves, or until a further step uses it up, which is assumed to take a second. An H atom that splits off an arriving molecule on a metal is assumed not to return. The layer is one packing in a small periodic cell, on an ideal slab, and a missing molecule repeats in every cell. A real layer has a range of gaps, and boundaries and dirt, and can spread aside to make room. A co-reactant can also change it, as by hydrolysing a silane's remaining ligands. So these numbers don't say whether a real film grows. No barrier in a layer has been checked against a measurement. Forty cases on layers were searched again, from another seed and with twice the effort. In r²SCAN+rVV10, 76 bound states moved by 0.06 eV on average (5% of the binding), and three were lower by 0.2 to 0.9 eV. 126 reactions' tops moved by 0.15 eV (13% of their mean distance from the gas's level): 12 were lower by 0.2 to 1.3 eV, and 14 higher by 0.2 to 1.0. So the fastest rate at 250 °C moved over a hundredfold on 17 of 75 faces. Both searches share their potentials and their rules for sites, and can miss the same path. These are calculated steps on ideal slabs, and no forecast of whether or where a film grows, even where the methods agree. A rule that we built on such steps called 22 of 50 published cases of selective deposition rightly (44%), where always saying “no selectivity” gets 25."], "members": [{"member": "Hf(NMe₂)₄ [tetrakis(dimethylamido)hafnium]", "r²SCAN+rVV10": -1.18, "rev-vdW-DF2": -0.97, "optB88-vdW": -1.32}, {"member": "HfCl₄ [hafnium tetrachloride]", "r²SCAN+rVV10": -1.4, "rev-vdW-DF2": -1.12, "optB88-vdW": -1.24}, {"member": "HfCp(NMe₂)₃ [(cyclopentadienyl)tris(dimethylamido)hafnium]", "r²SCAN+rVV10": -1.19, "rev-vdW-DF2": -0.97, "optB88-vdW": -1.32}, {"member": "Mo(CO)₆ [hexacarbonylmolybdenum]", "r²SCAN+rVV10": -0.93, "rev-vdW-DF2": -0.74, "optB88-vdW": -1.0}]}, {"quantity": "the energy of the fastest reaction's top on the layer with one molecule missing, from the reactants, in eV", "methods_and_checks": ["Plane-wave PAW DFT on slabs in the DFT code. Learned potentials proposed the structures, r²SCAN+rVV10 converged them, and any other method is a single point on those. Energies have no zero-point terms. Each member has the fastest of its searched reactions, by transition-state theory at 250 °C and 10 Pa, so the sort can change along the series. A product can fall back until its by-product leaves, or until a further step uses it up, which is assumed to take a second. An H atom that splits off an arriving molecule on a metal is assumed not to return. The layer is one packing in a small periodic cell, on an ideal slab, and a missing molecule repeats in every cell. A real layer has a range of gaps, and boundaries and dirt, and can spread aside to make room. A co-reactant can also change it, as by hydrolysing a silane's remaining ligands. So these numbers don't say whether a real film grows. No barrier in a layer has been checked against a measurement. Forty cases on layers were searched again, from another seed and with twice the effort. In r²SCAN+rVV10, 76 bound states moved by 0.06 eV on average (5% of the binding), and three were lower by 0.2 to 0.9 eV. 126 reactions' tops moved by 0.15 eV (13% of their mean distance from the gas's level): 12 were lower by 0.2 to 1.3 eV, and 14 higher by 0.2 to 1.0. So the fastest rate at 250 °C moved over a hundredfold on 17 of 75 faces. Both searches share their potentials and their rules for sites, and can miss the same path. These are calculated steps on ideal slabs, and no forecast of whether or where a film grows, even where the methods agree. A rule that we built on such steps called 22 of 50 published cases of selective deposition rightly (44%), where always saying “no selectivity” gets 25."], "members": [{"member": "Hf(NMe₂)₄ [tetrakis(dimethylamido)hafnium]", "note": "[C₄H₃N]H* + Hf(NMe₂)₄ → [C₄H₃N]Hf(NMe₂)₃* + HNMe₂, where the inhibitor's group is in square brackets.", "r²SCAN+rVV10": -0.79, "rev-vdW-DF2": -0.57, "optB88-vdW": -0.83}, {"member": "HfCl₄ [hafnium tetrachloride]", "note": "No further reaction was searched, since in the learned potential the precursor reacts freely with the face itself. The products of scission of its Hf–Cl bond didn't keep their bonds as DFT relaxed them."}, {"member": "HfCp(NMe₂)₃ [(cyclopentadienyl)tris(dimethylamido)hafnium]", "note": "HfCp(NMe₂)₃ → C₁₁H₂₂HfN₃* + H*, by C–H scission. Its product has a HfC₁₁H₂₂N₃ with no bond to the face or the layer. Whether that would stay wasn't calculated.", "r²SCAN+rVV10": -0.23, "rev-vdW-DF2": -0.04, "optB88-vdW": -0.32}, {"member": "Mo(CO)₆ [hexacarbonylmolybdenum]", "note": "Mo(CO)₆ → Mo(CO)₅* + CO*. Its top is a constrained structure, and no saddle.", "r²SCAN+rVV10": -0.46, "rev-vdW-DF2": -0.12, "optB88-vdW": -0.2}]}]}